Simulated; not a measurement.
{"what": "One Ar atom of 25 eV hits bare Si(100), with buckled dimers (p(2×2)), after adding 13.5 F per nm², along the normal, as an ion from a plasma would", "aimed_at": "a point 0.1 Å from the middle of the widest gap between the top atoms", "series": "Other records change one of the energy, the projectile, the angle, the aim and the surface.", "method": "Born–Oppenheimer dynamics on r²SCAN forces from plane-wave PAW DFT in VASP, at a cutoff of 400 eV, with the PAW files Si_GW, H_GW, F_GW_new and Ar_GW, the Γ point, Gaussian smearing of 0.08 eV and no dipole correction. Our script moved the atoms by velocity Verlet, with a varying time step. The slab was relaxed in r²SCAN, to forces of 0.04 eV/Å, and starts at rest, with no thermal or zero-point motion. The Ar arrives as a neutral atom with 25 eV far from the surface, and stands for an ion that has been neutralised on its way in. The atoms at the slab's back are on weak springs, with friction and a mass of at least 16 daltons, so that they take up the shock as a deep solid would. Atoms over 6.1 Å to the side of the first contact have a weaker friction, which takes up what would have spread sideways, unless the projectile has touched them or they're off their sites. Spin-polarised states are tried as atoms come loose. They're also tried every 70 steps while a bond is broken. If a trial's state is lower, and the atom or group that gains the moment is loose, that gets the difference back as motion, having been pulled back by too high a state. Otherwise the difference is lost. Whatever comes clear of the slab is taken out of the cell, and its energy is corrected for the rest of its way by calculating it and the slab apart. The run ends 60 fs after the last atom had 1 eV or was on its way out, or at a limit of time or steps. It goes on for up to 510 fs after the hardest collision while a halogen, or a projectile heavier than He, is driven in and most of the energy is potential, since it may then rebound. If a bond has changed, an atom other than H is over 2 Å from its place, or the slab has gained or lost an atom, it's then relaxed with its back held, which is a sudden quench.", "surface": "The slab was cut from the bulk crystal, with 7 atomic layers and an H-capped back. The lowest 2 layers and their H are held. The p(2×2) buckling stands in for the real face's closely related c(4×2). The modified layer is the lowest of 15,369 structures that a search on learned potentials tried, of which r²SCAN+rVV10 in our DFT code relaxed and ranked the best. It needn't be the form that a plasma leaves. For this impact it was repeated sideways, to 2 times the area. The cell is Si₁₁₂F₃₂H₃₂, over 236 Å², and 10.9 Å thick. Here only 64 atoms count as its back, and the rest are free. Before the impact, as judged by distance, 32 of the cell's 32 F atoms are already bonded to the host (as 4 SiF, 8 SiF₂ and 4 SiF₃).", "known_errors": "This is one trajectory, and no yield or mean. The first collision changes smoothly with the aim and the energy, but what leaves and what damage stays can change wholly with a shift of a few tenths of an Å, as a real surface's vibrations would bring. The surface is undamaged, where one under a plasma is soon disordered. The electrons stay in their ground state, so an ion's neutralisation energy and any heating of the electrons are left out. Along the part of its path that lies no more than 1 Å outside the slab, Lindhard and Scharff's formula puts the projectile's loss to them at 2.0 eV (8% of its energy), which is only a rough guide for so slow an atom. The usual cells' sizes and frictions were tested with the learned potential NEP89 and a ZBL repulsion, on 780 impacts of Ar at 25 to 75 eV on 13 surfaces, against cells of about 800 to 1,500 atoms, which for the amorphous ones were wider but no deeper. The projectile's fate was the same in 97%, and the energy that it kept differed by a mean 0.4% of the impact's. Where either cell lost an atom off its top, both lost as many in about 70%. The counts of broken bonds differed by 28% of their mean. This sort of impact hasn't been checked against measurements.", "doubts": ["Some of these results are doubtful; see the notes after them."], "depths": "Depths count down from the host's top, which is the highest atom of its own elements in the slab at rest, outside any loose molecule, and are negative above that. Bonds are judged by distance.", "first_atoms_near_the_line_of_flight_in_r²SCAN": [{"atom": "F", "depth_Å": 0.53, "off_the_line_by_Å": 1.44, "bonded_to": "1 Si", "its_shortest_bond_Å": 1.6, "Bader_charge_e": -0.85}, {"atom": "Si", "depth_Å": 3.48, "off_the_line_by_Å": 0.89, "bonded_to": "4 Si", "its_shortest_bond_Å": 2.33}, {"atom": "Si", "depth_Å": 4.78, "off_the_line_by_Å": 1.36, "bonded_to": "4 Si", "its_shortest_bond_Å": 2.37}, {"atom": "Si", "depth_Å": 6.22, "off_the_line_by_Å": 1.83, "bonded_to": "4 Si", "its_shortest_bond_Å": 2.35}], "outcome_in_r²SCAN": "The Ar is reflected, and keeps 0.52 eV (2.1% of its energy). Knocked off the top: SiF₂. Once relaxed, atoms of the slab that have moved by over 1 Å: 1 F (it began 0.5 Å beneath the host's top). The furthest move is 2.15 Å. Bonds between its remaining atoms that are broken: none. New ones: 1 Si–F (1.61 Å).", "the_trajectory_in_r²SCAN": {"fs": 702, "steps": 264, "the_projectile's_greatest_depth_Å": 2.81, "its_closest_approaches_Å": {"F": 1.83, "Si": 1.7}, "falls_to_a_lower_electronic_state": ["0.16 eV at 125 fs", "0.01 eV at 328 fs"], "what_came_clear": [{"what": "SiF₂", "through": "the top", "clear_after_fs": 648, "from_depths_Å": [-0.4, 0.2, -1.0], "kinetic_energy_far_away_eV": 0.81, "degrees_from_the_normal": 5, "cost_of_the_rest_of_its_way_when_taken_out_eV": -0.03, "kinetic_energy_of_spinning_and_vibrating_then_eV": 0.15}, {"what": "Ar", "through": "the top", "clear_after_fs": 696, "kinetic_energy_far_away_eV": 0.52, "degrees_from_the_normal": 1, "turned_by_degrees": 179, "cost_of_the_rest_of_its_way_when_taken_out_eV": 0.02}], "greatest_kinetic_energy_of_one_of_the_slab's_atoms_eV": {"Si": {"in_the_trajectory": 6.65, "from_a_head-on_collision_of_two_free_atoms": 24.24}, "F": {"in_the_trajectory": 2.77, "from_a_head-on_collision_of_two_free_atoms": 21.84}}, "where_the_energy_is_at_the_end_eV": {"the_motion_of_all_that_left": 1.48, "the_motion_of_all_that_stayed": 5.03, "potential_energy": 6.77, "taken_up_by_friction": 11.93, "lost_in_changes_of_electronic_state": 0.17, "lost_by_the_total's_error": -0.39}, "some_steps": {"columns": ["fs", "the projectile's depth, Å", "its kinetic energy, eV", "its nearest atom, Å", "the slab's kinetic energy, eV", "the potential energy, eV"], "rows": [[1.2, -3.0, 25.03, "F 3.25", 0.0, -0.02], [7.1, -2.35, 25.0, "F 2.89", 0.0, 0.0], [13.0, -1.7, 24.76, "F 2.65", 0.0, 0.24], [19.0, -1.05, 23.69, "F 2.15", 0.04, 1.28], [25.2, -0.4, 20.76, "F 1.85", 0.78, 3.52], [31.9, 0.23, 18.85, "F 1.96", 2.89, 3.31], [38.7, 0.85, 17.67, "F 2.33", 3.82, 3.58], [46.1, 1.45, 13.4, "Si 2.09", 3.69, 8.03], [55.5, 2.03, 4.86, "Si 1.70", 5.79, 14.5], [181.6, 2.73, 0.2, "Si 2.70", 4.34, 16.28], [358.5, 1.51, 1.23, "Si 3.01", 4.03, 12.4], [469.5, -0.06, 0.33, "F 2.47", 4.82, 11.19], [672.5, -2.59, 0.54, "F 3.34", 4.18, 8.08]]}}, "the_hardest_collision": {"about": "The step with the greatest force on the projectile, before anything had left. Its potential energy counts from the slab at rest and the projectile far away, and is a single point in each method on r²SCAN's structures. ", "fs": 55.5, "depth_Å": 2.03, "nearest_atom": "Si", "distance_Å": 1.7, "r²SCAN_force_eV_per_Å": 18.6, "the_projectile's_kinetic_energy_eV": 4.86, "potential_energy_eV": {"r²SCAN": 14.5, "r²SCAN+rVV10": 14.3, "PBEsol": 13.22, "RPBE": 14.65}, "the_methods'_spread": "1.43 eV, which is 6% of the impact's energy"}, "afterwards": {"about": "The slab was relaxed in r²SCAN to forces of 0.06 eV/Å, which can leave a few tenths of an eV of strain. The lasting energy is that of this slab, and of each atom or group that was taken out, relaxed and at rest, over the untouched slab's and the free projectile's. The other methods' are single points on r²SCAN's structures. One k-point couples the damage to its periodic images, so each method's value includes +0.01 eV, by which a shifted 2×2 mesh changes r²SCAN's on the same structures.", "lasting_energy_eV (negative is downhill)": {"r²SCAN": 2.17, "r²SCAN+rVV10": 2.46, "PBEsol": 1.93, "RPBE": 1.16}, "methods_on_its_sign": "they agree", "starting_places_with_no_like_atom_within_1_Å": "1 Si and 3 F", "the_furthest_moves_of_over_1_Å": ["F from -0.53 -1.34 -0.53 to -1.47 -3.26 -0.80"]}, "starting_structure": {"about": "36 atoms at and beneath the first contact, relaxed in r²SCAN. All places are in Cartesian Å, with x and y from the aim, and z from the host's top. The line of flight crosses x = y = 0 at z = 0.00.", "cell": [[10.872, 10.872, 0.0], [-10.872, 10.872, 0.0], [0.0, 0.0, 24.9]], "r²SCAN_gap_on_these_k-points_eV": 1.62, "atoms": ["F 2.25 -1.19 0.98", "F -0.67 -3.47 0.95", "F 3.07 3.04 0.59", "F -2.63 0.88 0.50", "F 0.45 2.84 0.39", "F -2.75 -2.21 0.35", "Si 3.83 1.78 0.00", "Si 2.89 -0.31 -0.19", "Si -1.35 -2.68 -0.23", "F -1.09 4.78 -0.22", "F -0.53 -1.34 -0.53", "Si 4.98 -1.44 -0.78", "F 1.42 -3.17 -0.81", "Si -0.11 3.68 -0.85", "Si 2.55 -4.32 -0.96", "F -3.98 2.47 -1.01", "Si -2.98 1.19 -1.02", "Si -4.15 -0.49 -2.12", "Si 1.43 4.89 -2.14", "Si 4.21 -3.18 -2.16", "Si -1.27 2.22 -2.23", "Si -1.75 -3.68 -2.29", "Si 2.06 0.00 -2.35", "Si 3.75 1.75 -2.37", "Si -2.72 -1.87 -3.47", "Si 0.17 0.88 -3.48", "Si 2.79 3.55 -3.52", "Si 0.06 -4.61 -3.51", "Si -2.57 3.65 -3.56", "Si 2.89 -1.82 -3.59", "Si -1.26 -0.51 -4.78", "Si 1.42 -3.18 -4.83", "Si 1.43 2.25 -4.92", "Si 4.21 -0.51 -5.00", "Si -2.61 0.89 -6.18", "Si 0.07 -1.83 -6.22"]}, "notes_on_the_results": {"doubts": ["The run reached its limit of time at 702 fs, so more might yet have happened."]}, "run_times": ["r²SCAN relaxation in VASP (176 atoms): 3,871 s on 32 vCPUs (AMD EPYC).", "single points of a free atom or molecule in VASP, in several spin states (r²SCAN), 2 runs (1 to 3 atoms): 32 to 61 s each on 16 vCPUs (AMD EPYC).", "a leg of a r²SCAN trajectory in VASP, 6 runs (177 atoms): 5,465 to 7,420 s each on 32 vCPUs (AMD EPYC, Intel Xeon).", "single points in VASP (r²SCAN, r²SCAN+rVV10, PBEsol, RPBE), 3 runs (173 to 177 atoms): 470 to 600 s each on 32 vCPUs (AMD EPYC).", "single points of a free atom or molecule in VASP, in several spin states (r²SCAN, r²SCAN+rVV10, PBEsol, RPBE), 2 runs (1 to 3 atoms): 54 to 104 s each on 16 vCPUs (AMD EPYC, Intel Xeon).", "r²SCAN relaxation in VASP, after an impact (173 atoms): 4,361 s on 32 vCPUs (AMD EPYC).", "r²SCAN relaxation in VASP, after an impact (3 atoms): 318 s on 4 vCPUs (AMD EPYC).", "single point in VASP (r²SCAN), 2 runs (173 to 176 atoms): 472 to 701 s each on 32 vCPUs (AMD EPYC, Intel Xeon).", "r²SCAN single point in VASP, with Bader's charges by critic2 (176 atoms): 1,008 s on 32 vCPUs (AMD EPYC)."]}